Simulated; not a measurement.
{"formula": "Sr3Sc2TeO9", "space_group": "P-3m1", "property": "phonon spectrum", "method": {"name": "harmonic phonons by finite displacements in r²SCAN", "program": "Our DFT code for the forces and phonopy 4.13 for the interpolation, with our own scripts for the force constants and sums", "known_error": "In our tests of r²SCAN, 11 of 136 crystals with a measured structure had an imaginary mode, and in 7 crystals whose lowest mode was at 20i to 73i cm⁻¹, VASP's lay within 9 cm⁻¹ of it."}, "notes": ["The force constants are from frozen waves at 4 distinct wavevectors, on a superlattice that is at least 11 Å across.", "The LO–TO splitting is from Born charges and ε∞ found by perturbation theory in our DFT code with r²SCAN.", "The zone's boundary is listed only where a wave doubles the cell.", "The dispersion's lines are in the reciprocal axes of the conventional cell, and run from Γ up to the wave that doubles the primitive cell. A point with * is interpolated, which is least sure for the lowest branches, and can make a real mode imaginary. At ζ = 0 the longitudinal modes have their shift for that direction.", "A negative frequency is an imaginary one.", "The values leave out spin–orbit coupling.", "The remaining notes are on the crystal's structure and ground state.", "The gap in r²SCAN is typically 20 to 30% too narrow, by our tests."], "caution": "Some of these results are doubtful; see the notes after them.", "structure": {"cell": {"a": 5.71, "c": 7.01}, "sites": [["Sr", "1a", 0, 0, 0], ["Sr", "2d", "1/3", "2/3", 0.3109], ["Sc", "2d", "1/3", "2/3", 0.8385], ["Te", "1b", 0, 0, 0.5], ["O", "3e", 0.5, 0, 0], ["O", "6i", 0.1582, 0.8418, 0.6572]], "relaxed_in": "r²SCAN", "starting_structure": "a guess, made by putting other elements into another crystal's structure, and relaxing or resizing it with learned potentials"}, "values": {"has_imaginary_modes": true, "most_imaginary_frequency_cm-1": -141, "most_imaginary_at": "A", "highest_frequency_cm-1": 827, "optical_frequencies_at_gamma_cm-1": [-68, -65, -65, -53, 71, 71, 97, 97, 99, 99, 100, 100, 111, 111, 114, 229, 229, 238, 266, 272, 272, 318, 326, 326, 358, 358, 364, 386, 386, 401, 401, 433, 437, 583, 583, 636, 636, 668, 685, 685, 800, 827], "frequencies_at_zone_boundary_cm-1": {"A": [-141, -138, -138, 61, 61, 83, 83, 98, 98, 109, 109, 111, 113, 123, 126, 135, 135, 171, 214, 232, 255, 255, 262, 262, 321, 321, 342, 342, 391, 392, 392, 403, 406, 406, 444, 452, 583, 583, 635, 635, 686, 686, 793, 804, 822], "M": [-123, 71, 81, 81, 85, 86, 94, 100, 101, 108, 115, 120, 130, 136, 142, 170, 194, 218, 234, 249, 259, 260, 261, 266, 274, 291, 337, 346, 359, 360, 374, 428, 428, 428, 454, 458, 582, 628, 634, 636, 684, 686, 789, 803, 803], "L": [-66, 68, 70, 78, 86, 90, 91, 96, 103, 106, 116, 118, 119, 120, 153, 160, 194, 217, 246, 259, 259, 260, 262, 265, 280, 289, 324, 347, 360, 360, 385, 393, 395, 444, 450, 488, 583, 610, 637, 656, 685, 685, 767, 796, 813]}, "dispersion_cm-1": {"(ζ, 0, 0)": {"ζ = 0": [-68, -65, -65, -53, 0, 0, 0, 71, 86, 97, 99, 99, 100, 100, 103, 111, 114, 160, 229, 230, 238, 266, 272, 305, 318, 326, 358, 358, 364, 378, 386, 401, 401, 429, 433, 437, 583, 625, 636, 636, 668, 685, 790, 800, 827], "ζ = 1/4*": [-108, 32, 59, 62, 64, 81, 86, 94, 96, 101, 105, 109, 111, 115, 121, 149, 149, 177, 225, 245, 248, 257, 270, 271, 315, 319, 325, 337, 368, 380, 385, 404, 416, 435, 441, 454, 583, 627, 633, 636, 676, 685, 791, 797, 818], "ζ = 1/2": [-123, 71, 81, 81, 85, 86, 94, 100, 101, 108, 115, 120, 130, 136, 142, 170, 194, 218, 234, 249, 259, 260, 261, 266, 274, 291, 337, 346, 359, 360, 374, 428, 428, 428, 454, 458, 582, 628, 634, 636, 684, 686, 789, 803, 803]}, "(ζ, ζ, 0)": {"ζ = 0": [-68, -65, -65, -53, 0, 0, 0, 71, 86, 97, 99, 99, 100, 100, 103, 111, 114, 160, 229, 230, 238, 266, 272, 305, 318, 326, 358, 358, 364, 378, 386, 401, 401, 429, 433, 437, 583, 625, 636, 636, 668, 685, 790, 800, 827], "ζ = 1/3*": [16, 16, 34, 75, 75, 85, 88, 88, 102, 109, 113, 113, 149, 150, 150, 207, 207, 215, 232, 232, 254, 254, 255, 258, 290, 302, 302, 374, 376, 376, 393, 393, 394, 451, 451, 457, 580, 629, 629, 667, 667, 684, 788, 801, 801], "ζ = 1/2": [-123, 71, 81, 81, 85, 86, 94, 100, 101, 108, 115, 120, 130, 136, 142, 170, 194, 218, 234, 249, 259, 260, 261, 266, 274, 291, 337, 346, 359, 360, 374, 428, 428, 428, 454, 458, 582, 628, 634, 636, 684, 686, 789, 803, 803]}, "(0, 0, ζ)": {"ζ = 0": [-68, -65, -65, -53, 0, 0, 0, 71, 71, 97, 97, 99, 100, 100, 109, 111, 111, 167, 229, 229, 238, 272, 272, 275, 326, 326, 358, 358, 364, 386, 386, 401, 401, 433, 434, 445, 583, 583, 636, 636, 685, 685, 793, 800, 827], "ζ = 1/4*": [-123, -114, -114, 45, 45, 78, 78, 81, 95, 98, 98, 106, 107, 107, 112, 126, 126, 165, 235, 239, 239, 250, 271, 271, 318, 318, 357, 357, 376, 385, 385, 405, 405, 418, 441, 449, 583, 583, 635, 635, 686, 686, 793, 802, 825], "ζ = 1/2": [-141, -138, -138, 61, 61, 83, 83, 98, 98, 109, 109, 111, 113, 123, 126, 135, 135, 171, 214, 232, 255, 255, 262, 262, 321, 321, 342, 342, 391, 392, 392, 403, 406, 406, 444, 452, 583, 583, 635, 635, 686, 686, 793, 804, 822]}}, "density_of_states": {"bin_width_cm-1": 50, "percent_of_modes": [1, 15, 14, 4, 8, 10, 6, 9, 6, 4, 0, 2, 5, 6, 0, 4, 2], "percent_imaginary": 3.5}, "mean_frequency_cm-1": null, "zero_point_energy_meV_per_atom": null, "vibrational_entropy_J_per_K_mol_atoms": null, "isochoric_heat_capacity_J_per_K_mol_atoms": null}, "ground_state": {"method": "r²SCAN", "program": "our DFT code", "energy_above_hull_meV_per_atom": 0, "magnetic_order": "none"}, "notes_on_the_results": {"notes": ["There are imaginary modes at 4 of the 4 wavevectors that were calculated. The lowest calculated mode is 141i cm⁻¹ at A. It has 100% of its kinetic energy on O, and moves the atoms mostly perpendicular to c. O moves furthest. So the crystal would distort at 0 K, unless zero-point motion prevents it. Heat can make such a structure stable, which harmonic phonons can't show.", "The optical frequencies at Γ are without the shift of the longitudinal modes, which takes none above the highest.", "The sums over the modes don't count as values, since they need every mode to be real. With every imaginary mode, which is 3.5% of all, taken as a real one of the same size, the sums over the zone give a mean frequency of 318 cm⁻¹, a zero-point energy of 59.1 meV per atom, and at 298 K an entropy of 24.3 and a heat capacity of 19.8 J/(K·mol of atoms). The lowest gap in the spectrum runs from 488 to 580 cm⁻¹."]}, "run_times": {"this_property": ["Our DFT code, r²SCAN single point, 19 runs (15 atoms, 4×4×4 k-mesh): 11 to 25 s each on 4 vCPUs (AMD EPYC), summing to 6.6 min.", "Our DFT code, r²SCAN single point, 38 runs (30 atoms, 32 k-points): 7 to 16 s each on 16 vCPUs (AMD EPYC), summing to 8.2 min.", "Our DFT code, r²SCAN DFPT permittivity and Born charges with their ground state (15 atoms, 4×4×4 k-mesh, further k-points of its own for the field's response): 10 s on 16 vCPUs (AMD EPYC).", "phonopy, phonon spectrum and thermal properties from given force constants (15 atoms): 6 s on 4 vCPUs (Intel Xeon).", "phonopy, phonon density of states from given force constants (15 atoms): 4 s on 4 vCPUs (Intel Xeon).", "phonopy, phonon dispersion from given force constants (15 atoms): 2 s on 4 vCPUs (Intel Xeon).", "Together these used 2.7 vCPU-hours."]}}